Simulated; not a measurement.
{"formula": "Mg3TaRh4", "space_group": "R-3m", "property": "Bader charges", "method": {"name": "r²SCAN, with Bader's analysis of the density", "program": "our DFT code", "known_error": "In our tests on over 100 crystals, our DFT code's and VASP's mean charges of an element differed by 0.01 e in the median, and by about 0.3 e at most, in perchlorates, where our DFT code's match a calculation with all the electrons."}, "notes": ["Sites are numbered by element in the order of the structure's list, and are given only where an element's atoms differ by 0.05 e or more.", "A Bader charge is not an oxidation state: in a salt it's usually smaller, and in an alloy it also counts how the atoms share the space.", "Our own script averages the atoms' charges, and gives any maximum of the density on a bond between two like atoms of a non-metal or metalloid to those atoms.", "Electrons between the atoms, as in an electride, count as an atom's unless the density has a maximum there.", "The values leave out spin–orbit coupling."], "caution": "The crystal's structure or ground state is in some doubt; see the notes after the results.", "values": {"mean_charges_e": {"Mg": 1.59, "Ta": 1.41, "Rh": -1.54}, "charges_of_unlike_sites_e": {"Rh1": -1.38, "Rh2": -1.71}, "mean_basin_volumes_Å3": {"Mg": 5.1, "Ta": 13.4, "Rh": 22.8}}, "structure": {"cell": {"a": 4.407, "c": 21.385}, "sites": [["Mg", "3a", 0, 0, 0], ["Mg", "6c", 0, 0, 0.2534], ["Ta", "3b", 0, 0, 0.5], ["Rh", "6c", 0, 0, 0.1277], ["Rh", "6c", 0, 0, 0.3789]], "relaxed_in": "r²SCAN", "starting_structure": "a guess, made by putting other elements into another crystal's structure, and relaxing or resizing it with learned potentials"}, "ground_state": {"method": "r²SCAN", "program": "our DFT code", "energy_above_hull_meV_per_atom": 0, "magnetic_order": "none"}, "notes_on_the_results": {"notes": ["The remaining notes are on the crystal's structure and ground state.", "Learned potentials relaxed some other structures of this formula and put them higher, and DFT didn't calculate them, so one may still be lower."]}, "run_times": {"this_property": ["Our DFT code, r²SCAN single point with Bader charges (8 atoms, 864 k-points): 35 s on 4 vCPUs (Intel Xeon)."]}}